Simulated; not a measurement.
{"material": "Pnma ThSe₂(001) on R-3m Bi₂Te₂Se(0001)", "family": "junctions of semiconductors and insulators", "design": {"substrate": "Bi2Te2Se", "film": "ThSe2", "fit": 1}, "method": "One abrupt interface between two stoichiometric slabs in vacuum, at 0 K, with the film strained to the substrate. Indices are on the axes of each space group's standard setting. Each crystal was relaxed beforehand in r²SCAN+rVV10 in VASP. The learned potential PET-MAD ranked its faces and endings, and with D3 chose the arrangement, and but for magnetic metals and some other magnets set the film's thinning and inner displacements and each slab's far face, which DFT holds as they are. r²SCAN+rVV10 in our DFT code (PAW, 480 eV, dipole correction) relaxed up to 6 Å on each side of the interface, and the same atoms of each slab alone, for up to three pairs of endings. The values are those of the pair with the highest work of separation less the cost of its two cuts, which is the potential's less what the bare slabs gain in DFT. Band edges are those of the unstrained bulk crystals in HSE06, plus any spin–orbit shift, lined up by the atoms' potentials in each slab's middle, and followed to the interface along any field there. The spin–orbit shifts of Bi₂Te₂Se are HSE06's own, on that build. They're how far the whole zone's edges move, against the mean potential, when the coupling is turned on. The spin–orbit shifts of ThSe₂ are from r²SCAN in VASP. For ThSe₂, VASP's first run ended with a residual of over 0.02 in its density, so the shifts are a second's, which left the kinetic energy's density unmixed.", "check_against_measurements": {"summary": "The valence offsets were compared with published measurements on 103 pairs, whatever face was measured, and the conduction offsets on 40, many of them derived from measured gaps. They were 0.91 and 0.93 eV off (root mean square). Half of the valence offsets were within 0.38 eV, but 19 missed by over 1 eV, and the worst by 3.9 eV. Sorted afterwards, those with a face that is said to be made neutral by a partly filled plane, or with a warning of a field, did no better than predicting no change, and those with a gap of over 6 eV were about 1.2 eV off. The work and the dipole are unchecked. About a fifth of the library was added after this comparison: most of its magnets, ordered alloys and semimetals, every crystal of over 24 atoms, and those with Pr, Nd or a noble gas.", "properties": {"valence offset": {"bar": "missed, with a mean error in a change of 0.92 eV, against a bar of 0.35 and 1.76 for predicting no change", "least_change_taken_as_resolved": "0.95 eV"}, "conduction offset": {"bar": "missed, with a mean error in a change of 0.70 eV, against a bar of 0.35 and 1.42 for predicting no change", "least_change_taken_as_resolved": "0.95 eV"}}}, "known_limit": "Our DFT code often warns that a k-mesh, which is shifted off Γ, lacks the crystal's symmetry. For 107 bulk crystals with that warning, the HSE06 gaps were within 0.1 eV of VASP's. Its effect on the slabs is untested.", "warnings": ["Nothing tests how far the two crystals would react in time, or whether this interface could be grown. Other faces, endings or oxygen contents can give very different values."], "caution": "Some of these results are doubtful; see the notes after them.", "substrate": {"formula": "Bi2Te2Se", "space_group": "R-3m", "lattice_lengths_A": [4.306, 4.306, 30.945], "face": "(0001)", "cells_in_the_ending": 1, "outer_planes_before_relaxing": "Te, Bi at 1.8 Å", "on_the_relaxed_bare_face": "each element's outermost atom lies at a depth of 0.0 Å for Te, 1.8 Å for Bi and 3.6 Å for Se", "hse06_gap_eV": 0.24, "r2scan_rvv10_gap_without_spin_orbit_coupling_eV": 0.54, "spin_orbit_coupling_included": true, "bare_ionisation_energy_eV": 5.41, "bare_electron_affinity_eV": 5.17}, "film": {"formula": "ThSe2", "space_group": "Pnma", "lattice_lengths_A": [7.611, 4.432, 9.085], "face": "(001)", "cells_in_the_ending": 1, "outer_planes_before_relaxing": "Se, Th at 0.4 Å, Se at 0.9 Å, Se at 2.1 Å", "on_the_relaxed_bare_face": "each element's outermost atom lies at a depth of 0.0 Å for Se and 1.4 Å for Th", "note": "The lattice lengths are the unstrained crystal's, and the bare levels the strained film's.", "hse06_gap_eV": 1.05, "r2scan_rvv10_gap_without_spin_orbit_coupling_eV": 0.93, "spin_orbit_coupling_included": true, "bare_ionisation_energy_eV": 5.95, "bare_electron_affinity_eV": 4.9}, "fit": "1 cell of ThSe₂(001) on 2 of Bi₂Te₂Se(0001), with [010] along [1-210], in 32.1 Å² and 60 atoms; the film is strained by −2.0% and −2.8% in the plane and +2.2% along its normal", "values": {"valence_offset_eV": null, "conduction_offset_eV": null, "work_of_separation_J_per_m2": 0.44, "shortest_distance_across_A": 3.42, "interface_dipole_eV": null, "alignment": null}, "standard_errors": {"valence_offset_eV": null, "conduction_offset_eV": null, "interface_dipole_eV": null}, "definitions": {"valence_offset_eV": "The film's valence edge less the substrate's.", "conduction_offset_eV": "The film's conduction edge less the substrate's.", "work_of_separation_J_per_m2": "The energy to part the interface into two relaxed slabs, with the film still strained.", "shortest_distance_across_A": "The shortest distance between an atom of the substrate and one of the film.", "interface_dipole_eV": "How far joining raises the film's levels against the substrate's, from where a common vacuum level puts them.", "standard_errors": "Rough allowances for tied endings, a field in a slab, charge in r²SCAN's bands or a semimetal's gap on the k-mesh. They aren't statistical, and leave out the method's own error."}, "search": ["the learned potential PET-MAD, with D3's dispersion, relaxed 32 placings, and has a work of separation of 0.63 J/m² for this one", "Bi₂Te₂Se ends, before relaxing and in one cell of its face, in Te, Bi at 1.8 Å", "ThSe₂ ends, before relaxing and in one cell of its face, in Se, Th at 0.4 Å, Se at 0.9 Å, Se at 2.1 Å"], "other_endings": [], "bonding": "shortest distance across 3.42 Å (Se–Te, the film's atom first); contacts within 1.17 times their covalent radii and 0.7 Å of both atoms' shortest: Th–Te 6.2 per nm² at 3.70–3.71 Å", "structure": {"cell_A": [[4.306, 0.0, 0.0], [0.0, 7.459, 0.0], [0.0, 0.0, 67.2]], "symbols": "Te Bi Se Bi Te Te Bi Se Bi Te Te Bi Se Bi Te Te Bi Se Bi Te Te Bi Se Bi Te Te Bi Se Bi Te Se Th Se Se Th Se Se Th Se Se Th Se Se Th Se Se Th Se Se Th Se Se Th Se Se Th Se Se Th Se", "substrate_atoms": 30, "positions_from_the_learned_potential_A": [[0.01, 0.0, 7.24], [2.16, 1.25, 8.99], [0.0, 2.49, 10.84], [4.31, 0.0, 12.68], [2.15, 1.24, 14.44], [0.0, 2.49, 17.54], [4.31, 0.0, 19.3], [2.15, 1.24, 21.15], [4.31, 2.49, 23.0], [2.15, 3.73, 24.75], [2.15, 1.24, 27.86], [4.31, 2.49, 29.62], [4.3, 7.44, 31.42], [2.14, 1.27, 33.27], [4.29, 2.45, 34.99], [2.16, 3.73, 7.24], [0.01, 4.98, 8.99], [2.16, 6.22, 10.84], [2.15, 3.73, 12.68], [4.31, 4.97, 14.44], [2.15, 6.22, 17.54], [2.15, 3.73, 19.3], [4.31, 4.97, 21.15], [2.15, 6.22, 23.0], [4.31, 7.46, 24.75], [0.0, 4.97, 27.86], [2.15, 6.22, 29.62], [2.14, 3.75, 31.57], [4.29, 4.94, 33.33], [2.14, 6.25, 35.22], [4.29, 2.26, 59.96], [2.13, 1.24, 58.49], [2.14, 5.71, 58.31], [4.29, 0.59, 56.64], [4.29, 5.23, 56.29], [2.14, 3.09, 55.95], [2.14, 6.77, 54.27], [4.29, 1.42, 53.89], [4.29, 4.35, 53.41], [2.14, 2.21, 52.07], [2.13, 5.13, 51.6], [4.29, 7.23, 51.2], [4.29, 3.5, 49.64], [2.14, 1.4, 49.24], [2.14, 5.93, 48.77], [4.29, 0.62, 47.43], [4.29, 5.16, 46.95], [2.14, 3.06, 46.56], [2.14, 6.79, 44.99], [4.29, 1.42, 44.6], [4.29, 4.35, 44.12], [2.14, 2.21, 42.79], [2.13, 5.13, 42.31], [4.29, 7.24, 41.94], [4.29, 3.55, 40.43], [2.14, 1.45, 39.87], [2.14, 6.04, 39.53], [4.3, 0.67, 37.99], [4.29, 5.18, 37.78], [2.15, 3.29, 37.45]], "relaxed_positions_A": [[0.01, 0.0, 7.24], [2.16, 1.25, 8.99], [0.0, 2.49, 10.84], [4.31, 0.0, 12.68], [2.15, 1.24, 14.44], [0.0, 2.49, 17.54], [4.31, 0.0, 19.3], [2.15, 1.24, 21.15], [4.31, 2.49, 23.0], [2.15, 3.73, 24.75], [2.15, 1.24, 27.86], [4.31, 2.49, 29.62], [4.31, 7.41, 31.4], [2.15, 1.24, 33.29], [4.3, 2.41, 35.04], [2.16, 3.73, 7.24], [0.01, 4.98, 8.99], [2.16, 6.22, 10.84], [2.15, 3.73, 12.68], [4.31, 4.97, 14.44], [2.15, 6.22, 17.54], [2.15, 3.73, 19.3], [4.31, 4.97, 21.15], [2.15, 6.22, 23.0], [4.31, 7.46, 24.75], [0.0, 4.97, 27.86], [2.15, 6.22, 29.62], [2.15, 3.75, 31.53], [4.3, 4.9, 33.33], [2.15, 6.23, 35.16], [4.3, 2.35, 60.09], [2.14, 1.33, 58.62], [2.15, 5.8, 58.44], [4.3, 0.68, 56.78], [4.3, 5.32, 56.42], [2.15, 3.18, 56.08], [2.15, 6.86, 54.41], [4.3, 1.51, 54.02], [4.3, 4.44, 53.54], [2.15, 2.3, 52.21], [2.14, 5.22, 51.73], [4.3, 7.32, 51.33], [4.3, 3.59, 49.77], [2.15, 1.49, 49.37], [2.15, 6.02, 48.9], [4.3, 0.71, 47.56], [4.3, 5.24, 47.08], [2.15, 3.14, 46.69], [2.15, 6.88, 45.13], [4.3, 1.51, 44.73], [4.3, 4.44, 44.25], [2.15, 2.3, 42.92], [2.14, 5.22, 42.44], [4.3, 7.32, 42.04], [4.3, 3.58, 40.52], [2.15, 1.5, 39.98], [2.15, 6.1, 39.68], [4.3, 0.69, 38.08], [4.3, 5.23, 38.01], [2.15, 3.38, 37.52]], "largest_force_eV_per_A": 0.04}, "notes_on_the_results": {"warnings": ["Spin–orbit coupling may close or invert Bi₂Te₂Se's gap, so its edges may be out by a few tenths of an eV.", "Alone, the slab of ThSe₂ has rearranged, moving an atom of Se by 1.4 Å. Its bare levels are that slab's, and the work is measured against it.", "The comparison with measurements had no search of the whole zone, and took every spin–orbit shift from r²SCAN, so it doesn't test how the edges of Bi₂Te₂Se are found here."], "why_null": "Values of valence_offset_eV, conduction_offset_eV, interface_dipole_eV and alignment that aren't known to be sound are left out."}, "run_times": ["structure search with the learned potential PET-MAD and D3 (60 atoms): 123 s on 16 vCPUs (AMD EPYC).", "r²SCAN+rVV10 potentials and edges of a bulk crystal in our DFT code, 2 runs (5 to 12 atoms): 7 to 8 s each on 16 vCPUs (AMD EPYC).", "HSE06 band edges of a bulk crystal in our DFT code, 2 runs (5 to 12 atoms): 10 to 12 s each on 16 vCPUs (AMD EPYC).", "r²SCAN+rVV10 relaxation of a slab in our DFT code, 3 runs (30 to 60 atoms): 16 to 303 s each on 16 vCPUs (AMD EPYC, Intel Xeon).", "r²SCAN+rVV10 single point of a slab in our DFT code, 3 runs (30 to 60 atoms): 20 to 188 s each on 16 vCPUs (AMD EPYC, Intel Xeon).", "HSE06 band edges of Bi₂Te₂Se, at listed points and over the zone, in our DFT code (5 atoms): 17 s on 16 vCPUs (Intel Xeon).", "HSE06 band edges of Bi₂Te₂Se over the zone, without and with spin–orbit coupling, each started from r²SCAN, in our DFT code (5 atoms): 172 s on 16 vCPUs (Intel Xeon).", "HSE06 band edges of ThSe₂, at listed points and over the zone, in our DFT code (12 atoms): 21 s on 16 vCPUs (AMD EPYC)."]}